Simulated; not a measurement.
{"material": "amorphous Sr₄₂Si₃₇Al₂₁ oxynitride with 37% N", "family": "silicate, aluminate and oxynitride glasses", "design": {"Al": 21, "Mg": 0, "Sr": 42, "La": 0, "Y": 0, "Sc": 0, "Ta": 0, "Ti": 0, "nitrogen": 37}, "nominal_atomic_percent": {"Sr": 18.71, "Si": 16.48, "Al": 9.36, "O": 34.93, "N": 20.52}, "method": "One small cell of this glass, which a learned potential quenched from the melt. r²SCAN in the DFT code relaxed the atoms without spin, in a cell whose volume the potential had set, and HSE06 was run on the result. A gap lies between a cell's highest filled and lowest empty levels at Γ, so tail and defect states count. The formation energy is from the elements' crystals and O₂ and N₂ molecules, with no correction. The quench is many orders of magnitude faster than any real melt's, and the glass has no hydrogen or pores, so a deposited film may be denser or lighter. This composition may crystallise, unmix or lose nitrogen when it is really melted.", "check_against_measurements": "None of these values has been checked against measurements.", "atoms_in_the_cell": {"Al": 8, "N": 16, "O": 29, "Si": 13, "Sr": 15}, "shows_crystalline_order": false, "formation_energy_ev_per_atom": -2.42, "r2scan_gap_ev": 2.901, "hse06_gap_ev": 3.718, "relaxation": {"converged": true, "steps": 15, "energy_change_ev": -0.315, "largest_force_left_ev_per_angstrom": 0.046}, "structure_from_the_learned_potential": {"cubic_cell_side_angstrom": 10.574, "positions_angstrom": {"Al": [[0.302, 10.061, 7.369], [6.377, 3.164, 5.661], [7.574, 7.786, 9.336], [7.616, 2.664, 10.062], [1.818, 7.479, 8.081], [8.998, 1.613, 4.622], [1.459, 0.325, 2.392], [6.691, 2.563, 2.673]], "N": [[0.063, 0.996, 1.441], [3.108, 3.345, 2.149], [7.962, 6.076, 8.808], [1.79, 3.89, 4.897], [10.2, 2.345, 5.948], [1.008, 9.213, 3.054], [8.527, 2.32, 3.012], [8.633, 3.197, 8.314], [0.508, 3.592, 2.343], [5.807, 6.505, 2.338], [7.599, 1.7, 5.924], [1.71, 3.791, 10.185], [2.326, 1.434, 3.684], [6.814, 4.765, 6.526], [7.134, 9.1, 7.949], [9.403, 0.482, 7.876]], "O": [[9.142, 3.051, 0.454], [3.096, 0.445, 1.502], [4.459, 8.839, 3.056], [6.284, 3.677, 3.955], [8.827, 9.053, 9.846], [6.287, 7.812, 10.573], [2.885, 8.517, 9.129], [4.148, 0.29, 9.454], [6.482, 2.69, 0.936], [1.345, 3.783, 7.486], [3.553, 5.073, 8.552], [1.09, 6.06, 8.825], [7.102, 9.014, 2.191], [4.761, 2.622, 6.176], [3.91, 9.967, 7.023], [6.417, 3.788, 9.205], [7.438, 0.831, 9.664], [8.422, 6.864, 1.458], [1.758, 5.807, 1.422], [9.223, 10.435, 4.204], [9.787, 7.913, 4.649], [3.431, 6.611, 3.851], [1.731, 0.232, 8.192], [5.199, 1.404, 2.852], [5.73, 7.481, 4.955], [10.144, 5.158, 5.689], [2.755, 7.17, 6.658], [0.764, 9.981, 5.668], [0.367, 8.409, 7.831]], "Si": [[7.455, 4.565, 8.098], [1.809, 3.081, 3.435], [8.203, 10.169, 8.761], [0.461, 3.848, 5.993], [1.809, 4.171, 1.237], [4.887, 7.296, 3.515], [8.89, 2.024, 7.094], [6.906, 7.499, 1.532], [9.803, 2.414, 1.873], [3.176, 10.029, 8.506], [2.005, 4.677, 8.783], [3.609, 1.679, 2.507], [10.481, 9.366, 4.38]], "Sr": [[3.875, 5.022, 5.912], [0.371, 1.819, 9.63], [5.707, 1.092, 7.783], [7.573, 5.664, 4.137], [9.279, 7.013, 6.877], [2.921, 8.904, 4.997], [0.931, 6.171, 3.798], [4.928, 4.634, 0.308], [9.392, 9.368, 1.582], [2.799, 8.08, 1.344], [5.146, 7.563, 7.511], [9.813, 5.451, 10.501], [6.692, 9.775, 4.478], [5.593, 10.494, 0.782], [2.546, 1.679, 6.181]]}}, "structure_relaxed_by_dft": {"cubic_cell_side_angstrom": 10.574, "positions_angstrom": {"Al": [[0.312, 10.065, 7.376], [6.332, 3.12, 5.702], [7.506, 7.765, 9.39], [7.616, 2.644, 10.056], [1.759, 7.46, 7.927], [8.976, 1.726, 4.635], [1.403, 0.35, 2.4], [6.62, 2.563, 2.656]], "N": [[0.009, 1.029, 1.454], [3.092, 3.397, 2.114], [7.826, 6.028, 8.885], [1.81, 3.92, 4.877], [10.187, 2.402, 5.957], [1.004, 9.209, 3.081], [8.504, 2.486, 3.034], [8.627, 3.194, 8.34], [0.51, 3.642, 2.316], [6.039, 6.37, 2.545], [7.6, 1.696, 5.961], [1.726, 3.852, 10.151], [2.297, 1.478, 3.635], [6.839, 4.75, 6.492], [7.11, 9.057, 7.978], [9.387, 0.448, 7.874]], "O": [[9.148, 3.071, 0.437], [2.993, 0.456, 1.456], [4.35, 8.597, 2.588], [6.172, 3.577, 3.999], [8.802, 9.013, 9.877], [6.375, 7.786, 0.197], [2.856, 8.443, 9.001], [4.157, 0.123, 9.515], [6.522, 2.84, 0.937], [1.385, 3.831, 7.455], [3.535, 5.239, 8.504], [1.019, 6.075, 8.742], [7.177, 8.945, 2.432], [4.728, 2.602, 6.258], [3.873, 10.004, 7.014], [6.337, 3.644, 9.11], [7.445, 0.793, 9.708], [8.564, 6.853, 1.549], [1.745, 5.859, 1.408], [9.377, 0.033, 4.189], [9.668, 8.133, 4.825], [3.487, 6.509, 3.804], [1.718, 0.226, 8.259], [5.13, 1.418, 2.7], [5.45, 7.821, 4.917], [10.176, 5.182, 5.637], [2.634, 7.183, 6.457], [0.884, 10.046, 5.694], [0.302, 8.407, 7.795]], "Si": [[7.388, 4.522, 8.093], [1.816, 3.133, 3.409], [8.195, 10.138, 8.795], [0.496, 3.877, 5.982], [1.812, 4.231, 1.199], [4.887, 7.256, 3.421], [8.9, 2.022, 7.122], [7.039, 7.447, 1.715], [9.785, 2.472, 1.865], [3.16, 9.995, 8.496], [2.014, 4.744, 8.75], [3.549, 1.705, 2.409], [10.542, 9.462, 4.44]], "Sr": [[3.914, 4.988, 5.81], [0.362, 1.866, 9.638], [5.658, 1.123, 7.905], [7.878, 5.232, 4.007], [9.253, 6.887, 6.953], [3.097, 8.996, 4.856], [1.064, 6.294, 3.896], [5.06, 4.716, 0.287], [9.34, 9.441, 1.625], [2.578, 8.099, 1.129], [5.056, 7.564, 7.412], [9.773, 5.442, 10.494], [7.28, 9.481, 4.952], [5.499, 10.206, 0.945], [2.529, 1.655, 6.152]]}}, "run_times": ["a learned potential's quench at 7 K/ps in LAMMPS, 4 melts to a run, 4 runs (399 to 402 atoms): 4,358 to 4,685 s each on 4 vCPUs (AMD EPYC).", "a learned potential's quench of 6 small cells in LAMMPS (81 atoms): 275 s on 4 vCPUs (AMD EPYC).", "r²SCAN relaxation, 6 runs (78 to 81 atoms): 32 to 130 s each on 16 vCPUs (AMD EPYC).", "r²SCAN single point, 6 runs (78 to 81 atoms): 7 to 10 s each on 16 vCPUs (AMD EPYC, Intel Xeon).", "HSE06 single point, 6 runs (78 to 81 atoms): 16 to 53 s each on 16 vCPUs (AMD EPYC, Intel Xeon)."]}